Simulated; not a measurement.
{"material": "Pm-3m TbHg(110) on I4₁/amd YPO₄(110)", "family": "metals on semiconductors and insulators", "design": {"substrate": "YPO4", "film": "TbHg", "fit": 1}, "method": "One abrupt interface between two stoichiometric slabs in vacuum, at 0 K, with the film strained to the substrate. Indices are on the axes of each space group's standard setting. Each crystal was relaxed beforehand in r²SCAN+rVV10 in VASP. The learned potential PET-MAD ranked its faces and endings, and with D3 chose the arrangement, and but for magnetic metals and some other magnets set the film's thinning and inner displacements and each slab's far face, which DFT holds as they are. r²SCAN+rVV10 in our DFT code (PAW, 480 eV, dipole correction) relaxed up to 6 Å on each side of the interface, and the same atoms of each slab alone, for up to three pairs of endings. The values are those of the pair with the highest work of separation less the cost of its two cuts, which is the potential's less what the bare slabs gain in DFT. Band edges are those of the unstrained bulk crystals in HSE06, plus any spin–orbit shift from r²SCAN in VASP, lined up by the atoms' potentials in each slab's middle, and followed to the interface along any field there.", "check_against_measurements": {"summary": "The barriers were compared with published measurements on 249 pairs, whatever face was measured and with a pair's two barriers related by its measured gap, and were 0.45 eV off for electrons and 0.53 for holes (root mean square), with the largest misses on wide gaps. Their differences between two substrates under one metal beat predicting none, though for electrons only narrowly without the gaps of over 5 eV, but those between two metals on one substrate didn't: they were 0.44 eV off against 0.38, though 70% of those measured at 0.2 eV or more had the right sign. The works were compared with those of 62 pairs, mostly from liquid drops on ceramics or glass and then raised by 28% (the median by which the solid metals' calculated surface energies exceed their liquids' measured surface tensions), and were 0.76 J/m² too high on average, most of all on nitrides, SiC and diamond, and their differences were worse than predicting none (1.04 against 0.54 J/m²). The dipole is unchecked. Where two metals' barriers were calculated to differ by 0.65 eV or more, the measured difference was typically a third of that, so a ranking of metals is the calculation's, and may not hold in real contacts. The 25 electron barriers that were calculated at 0.6 eV or less, with 1.5 eV or more for holes, were 0.5 eV too low on average. About a fifth of the library was added after this comparison: most of its magnets, ordered alloys and semimetals, every crystal of over 24 atoms, and those with Pr, Nd or a noble gas. Eleven electron barriers with those metals, seven of them Cr's, were then 0.77 eV off, or 0.43 without Cr on BN, which was 2.2 eV too low. Three more were stopped unfinished.", "properties": {"electron barrier": {"bar": "missed, with an error in a change of substrate of 0.63 eV, against a bar of 0.40 and 1.31 for predicting no change", "least_change_taken_as_resolved": "0.65 eV"}, "hole barrier": {"bar": "missed, with an error in a change of substrate of 0.80 eV, against a bar of 0.40 and 1.71 for predicting no change", "least_change_taken_as_resolved": "0.8 eV"}}, "failed": {"a barrier's change between two metals on one substrate": "an error of 0.44 eV, against a bar of 0.40 and 0.38 for predicting no change", "work of separation": "an error in a change of 1.04 J/m², against a bar of 0.45 and 0.54 for predicting no change"}}, "known_limit": "Against measurements of liquid metals on crystals with a gap, this method's works of separation did worse than predicting no change. They are those of ideal, clean faces, and can be many times the measured ones, above all on diamond, SiC and nitrides. Where our DFT code holds a lanthanide's 4f shell in the core, it uses pslibrary's PAW files with an added f projector. That projector was set by agreement with VASP, so a repeat in VASP isn't wholly independent.", "warnings": ["The 4f electrons of Tb are held in the core, as for a trivalent atom, by pslibrary's PAW files with an added f projector that was set by agreement with VASP.", "Nothing tests how far the two crystals would react in time, or whether this interface could be grown. Other faces, endings or oxygen contents can give very different values."], "substrate": {"formula": "YPO4", "space_group": "I4_1/amd", "lattice_lengths_A": [6.861, 6.861, 6.022], "face": "(110)", "cells_in_the_ending": 1, "outer_planes_before_relaxing": "O₂, YP at 0.9 Å, O₂ at 1.7 Å, O₂ at 2.4 Å", "on_the_relaxed_bare_face": "each element's outermost atom lies at a depth of 0.0 Å for O, 0.8 Å for P and 1.0 Å for Y", "hse06_gap_eV": 7.87, "r2scan_rvv10_gap_without_spin_orbit_coupling_eV": 6.61, "spin_orbit_coupling_included": true, "bare_ionisation_energy_eV": 8.97, "bare_electron_affinity_eV": 1.1}, "film": {"formula": "TbHg", "space_group": "Pm-3m", "lattice_lengths_A": [3.695, 3.695, 3.695], "face": "(110)", "cells_in_the_ending": 1, "outer_planes_before_relaxing": "TbHg, TbHg at 2.6 Å", "on_the_relaxed_bare_face": "each element's outermost atom lies at a depth of 0.0 Å for Tb and 0.1 Å for Hg", "note": "The lattice lengths are the unstrained crystal's, and the bare levels the strained film's.", "bare_work_function_eV": 3.72}, "fit": "6 cells of TbHg(110) on 4 of YPO₄(110), with [1-10] along [1-13], in 116.9 Å² and 252 atoms; the film is strained by +4.5% and −3.5% in the plane and −0.8% along its normal", "values": {"electron_barrier_eV": 2.37, "hole_barrier_eV": 5.5, "work_of_separation_J_per_m2": 1.09, "shortest_distance_across_A": 2.38, "interface_dipole_eV": 0.24}, "standard_errors": {}, "definitions": {"electron_barrier_eV": "The substrate's conduction edge less the Fermi level.", "hole_barrier_eV": "The Fermi level less the substrate's valence edge.", "work_of_separation_J_per_m2": "The energy to part the interface into two relaxed slabs, with the film still strained.", "shortest_distance_across_A": "The shortest distance between an atom of the substrate and one of the film.", "interface_dipole_eV": "How far joining raises the film's levels against the substrate's, from where a common vacuum level puts them."}, "search": ["the learned potential PET-MAD, with D3's dispersion, relaxed 32 placings, and has a work of separation of 1.20 J/m² for this one", "YPO₄ ends, before relaxing and in one cell of its face, in O₂, YP at 0.9 Å, O₂ at 1.7 Å, O₂ at 2.4 Å", "TbHg ends, before relaxing and in one cell of its face, in TbHg, TbHg at 2.6 Å", "the potential has no spin, and was given Y in place of Tb"], "other_endings": [], "bonding": "shortest distance across 2.38 Å (Tb–O, the film's atom first); contacts within 1.17 times their covalent radii and 0.7 Å of both atoms' shortest: Tb–O 8.6 per nm² at 2.38–2.76 Å, Tb–P 3.4 per nm² at 2.96–3.07 Å, Hg–Y 4.3 per nm² at 3.14–3.37 Å", "structure": {"cell_A": [[0.641, 10.233, 0.0], [-11.42, 0.0, 0.0], [0.0, 0.0, 44.8]], "symbols": "O O Y P O O O O Y P O O O O Y P O O O O Y P O O O O Y P O O O O Y P O O O O Y P O O O O Y P O O O O Y P O O O O Y P O O O O Y P O O O O Y P O O O O Y P O O O O Y P O O O O Y P O O O O Y P O O O O Y P O O O O Y P O O O O Y P O O O O Y P O O O O Y P O O O O Y P O O O O Y P O O O O Y P O O O O Y P O O O O Y P O O O O Y P O O O O Y P O O O O Y P O O O O Y P O O O O Y P O O O O Y P O O Tb Hg Tb Hg Tb Hg Tb Hg Tb Hg Tb Hg Tb Hg Tb Hg Tb Hg Tb Hg Tb Hg Tb Hg Tb Hg Tb Hg Tb Hg Tb Hg Tb Hg Tb Hg Tb Hg Tb Hg Tb Hg Tb Hg Tb Hg Tb Hg Tb Hg Tb Hg Tb Hg Tb Hg Tb Hg Tb Hg", "substrate_atoms": 192, "positions_from_the_learned_potential_A": [[-1.21, 1.25, 6.76], [-7.03, 3.86, 6.75], [-2.22, 10.23, 7.76], [-6.98, 2.56, 7.56], [-2.54, 2.28, 8.45], [-5.71, 2.84, 8.46], [-4.47, 0.35, 9.27], [-3.78, 4.77, 9.27], [-4.12, 2.56, 10.09], [-5.71, 0.0, 10.11], [-5.92, 1.26, 10.96], [-2.33, 3.85, 10.96], [-5.18, 3.85, 11.68], [-3.07, 1.26, 11.68], [-6.98, 2.56, 12.54], [-2.85, -0.0, 12.54], [-6.62, 4.75, 13.39], [-1.63, 0.36, 13.39], [-2.89, 2.92, 14.11], [-5.35, 2.19, 14.11], [-5.71, 0.0, 14.96], [-4.12, 2.56, 14.96], [-4.34, 3.82, 15.81], [-3.9, 1.3, 15.81], [-1.05, 1.3, 16.54], [-7.2, 3.82, 16.54], [-2.85, 0.0, 17.39], [-6.98, 2.56, 17.39], [-2.49, 2.19, 18.24], [-5.75, 2.92, 18.24], [-4.48, 0.36, 18.96], [-3.76, 4.75, 18.96], [-4.12, 2.56, 19.81], [-5.71, 0.0, 19.81], [-5.93, 1.26, 20.69], [-2.31, 3.85, 20.68], [-5.15, 3.86, 21.48], [-3.06, 1.21, 21.46], [-6.98, 2.57, 22.22], [-2.19, 10.21, 22.34], [-6.61, 4.73, 23.2], [-1.65, 0.38, 23.25], [-2.89, 2.95, 23.72], [-5.36, 2.15, 23.81], [-5.06, 10.22, 24.71], [-4.09, 2.52, 24.57], [-4.25, 3.71, 25.54], [-3.81, 1.29, 25.45], [-3.74, 6.37, 6.76], [-9.56, 8.97, 6.75], [-5.39, 5.11, 7.76], [-9.51, 7.67, 7.56], [-5.08, 7.4, 8.45], [-8.24, 7.95, 8.46], [-7.0, 5.46, 9.27], [-6.32, 9.89, 9.27], [-6.66, 7.68, 10.09], [-8.25, 5.12, 10.11], [-8.45, 6.38, 10.96], [-4.86, 8.97, 10.96], [-7.71, 8.97, 11.68], [-5.6, 6.38, 11.68], [-9.51, 7.67, 12.54], [-5.39, 5.12, 12.54], [-9.15, 9.87, 13.39], [-4.16, 5.48, 13.39], [-5.43, 8.04, 14.11], [-7.88, 7.31, 14.11], [-8.24, 5.12, 14.96], [-6.66, 7.67, 14.96], [-6.88, 8.94, 15.81], [-6.44, 6.41, 15.81], [-3.58, 6.41, 16.54], [-9.73, 8.94, 16.54], [-5.39, 5.12, 17.39], [-9.51, 7.67, 17.39], [-5.03, 7.31, 18.24], [-8.28, 8.04, 18.24], [-7.02, 5.48, 18.96], [-6.3, 9.87, 18.96], [-6.66, 7.67, 19.81], [-8.24, 5.12, 19.81], [-8.47, 6.38, 20.68], [-4.85, 8.98, 20.69], [-7.72, 9.02, 21.45], [-5.61, 6.37, 21.48], [-9.54, 7.7, 22.18], [-5.38, 5.11, 22.33], [-9.13, 9.85, 23.24], [-4.16, 5.5, 23.2], [-5.41, 8.07, 23.79], [-7.89, 7.28, 23.69], [-8.31, 5.2, 24.68], [-6.69, 7.71, 24.55], [-6.95, 8.94, 25.42], [-6.55, 6.51, 25.51], [-6.92, 1.25, 6.76], [-1.32, 3.86, 6.75], [-7.93, 10.23, 7.76], [-1.27, 2.56, 7.56], [-8.25, 2.28, 8.45], [0.0, 2.84, 8.46], [-10.18, 0.35, 9.27], [-9.49, 4.77, 9.27], [-9.83, 2.56, 10.09], [-0.0, 0.0, 10.11], [-0.21, 1.26, 10.96], [-8.04, 3.85, 10.96], [-10.89, 3.85, 11.68], [-8.78, 1.26, 11.68], [-1.27, 2.56, 12.54], [-8.56, -0.0, 12.54], [-0.91, 4.75, 13.39], [-7.34, 0.36, 13.39], [-8.6, 2.92, 14.11], [-11.06, 2.19, 14.11], [-0.0, 0.0, 14.96], [-9.83, 2.56, 14.96], [-10.05, 3.82, 15.81], [-9.61, 1.3, 15.81], [-6.76, 1.3, 16.54], [-1.49, 3.82, 16.54], [-8.56, 0.0, 17.39], [-1.27, 2.56, 17.39], [-8.2, 2.19, 18.24], [-0.04, 2.92, 18.24], [-10.19, 0.36, 18.96], [-9.47, 4.75, 18.96], [-9.83, 2.56, 19.81], [-0.0, 0.0, 19.81], [-0.21, 1.25, 20.69], [-8.03, 3.87, 20.69], [-10.85, 3.86, 21.44], [-8.84, 1.3, 21.52], [-1.25, 2.53, 22.19], [-8.58, 0.02, 22.34], [-0.9, 4.7, 23.12], [-7.34, 0.41, 23.18], [-8.59, 3.02, 23.94], [-11.0, 2.05, 23.82], [0.64, 10.23, 24.79], [-9.89, 2.66, 24.68], [-10.38, 3.93, 25.37], [-9.61, 1.63, 25.81], [-9.45, 6.37, 6.76], [-3.85, 8.97, 6.75], [0.32, 5.11, 7.76], [-3.8, 7.67, 7.56], [-10.79, 7.4, 8.45], [-2.53, 7.95, 8.46], [-1.29, 5.46, 9.27], [-0.61, 9.89, 9.27], [-0.95, 7.68, 10.09], [-2.54, 5.12, 10.11], [-2.74, 6.38, 10.96], [-10.57, 8.97, 10.96], [-2.0, 8.97, 11.68], [0.11, 6.38, 11.68], [-3.8, 7.67, 12.54], [0.32, 5.12, 12.54], [-3.44, 9.87, 13.39], [-9.87, 5.48, 13.39], [0.28, 8.04, 14.11], [-2.17, 7.31, 14.11], [-2.53, 5.12, 14.96], [-0.95, 7.67, 14.96], [-1.17, 8.94, 15.81], [-0.73, 6.41, 15.81], [-9.29, 6.41, 16.54], [-4.02, 8.94, 16.54], [0.32, 5.12, 17.39], [-3.8, 7.67, 17.39], [-10.74, 7.31, 18.24], [-2.57, 8.04, 18.24], [-1.31, 5.48, 18.96], [-0.59, 9.87, 18.96], [-0.95, 7.67, 19.81], [-2.53, 5.12, 19.81], [-2.75, 6.37, 20.69], [-10.57, 8.98, 20.69], [-1.94, 8.94, 21.51], [0.06, 6.38, 21.44], [-3.79, 7.66, 22.22], [0.31, 5.12, 22.27], [-3.43, 9.81, 23.18], [-9.89, 5.54, 23.12], [0.23, 8.19, 23.82], [-2.18, 7.21, 23.95], [-2.48, 5.03, 24.71], [-0.88, 7.57, 24.68], [-1.15, 8.6, 25.82], [-0.38, 6.3, 25.37], [-10.84, 7.67, 38.05], [-1.16, 10.23, 38.03], [-10.67, 10.22, 35.45], [-1.32, 7.67, 35.5], [-10.83, 7.68, 32.87], [-1.8, 0.0, 32.87], [-10.67, 10.21, 30.39], [-1.25, 7.71, 30.03], [-10.93, 7.16, 27.39], [-1.42, 0.5, 27.83], [-11.16, 2.55, 38.05], [-1.48, 5.12, 38.03], [-10.99, 5.11, 35.45], [-1.64, 2.55, 35.5], [-11.16, 2.56, 32.87], [-1.48, 5.12, 32.87], [-10.99, 5.12, 30.32], [-1.61, 2.64, 30.23], [-11.18, 3.01, 27.41], [-1.83, 5.08, 27.9], [-3.23, 7.67, 38.05], [-4.96, 10.23, 38.03], [-3.06, 10.22, 35.45], [-5.13, 7.67, 35.5], [-3.22, 7.68, 32.87], [-5.61, 0.0, 32.87], [-3.59, 0.07, 30.29], [-4.99, 7.83, 30.23], [-2.89, 8.17, 27.47], [-5.65, 0.0, 27.94], [-3.55, 2.55, 38.05], [-5.28, 5.12, 38.03], [-3.38, 5.11, 35.45], [-5.45, 2.55, 35.5], [-3.54, 2.56, 32.87], [-5.29, 5.12, 32.87], [-3.41, 5.11, 30.45], [-5.57, 2.43, 30.09], [-3.7, 2.51, 27.5], [-4.85, 5.6, 27.94], [-7.03, 7.67, 38.05], [-8.77, 10.23, 38.03], [-6.86, 10.22, 35.45], [-8.93, 7.67, 35.5], [-7.03, 7.68, 32.87], [-9.41, 0.0, 32.87], [-6.99, 10.17, 30.31], [-8.91, 7.55, 30.21], [-7.01, 7.77, 27.48], [-9.32, 9.71, 27.79], [-7.35, 2.55, 38.05], [-9.09, 5.12, 38.03], [-7.18, 5.11, 35.45], [-9.25, 2.55, 35.5], [-7.35, 2.56, 32.87], [-9.09, 5.12, 32.87], [-7.03, 5.09, 30.24], [-9.34, 2.54, 30.07], [-7.86, 2.0, 27.47], [-8.77, 5.06, 27.85]], "relaxed_positions_A": [[-1.21, 1.25, 6.76], [-7.03, 3.86, 6.75], [-2.22, 10.23, 7.76], [-6.98, 2.56, 7.56], [-2.54, 2.28, 8.45], [-5.71, 2.84, 8.46], [-4.47, 0.35, 9.27], [-3.78, 4.77, 9.27], [-4.12, 2.56, 10.09], [-5.71, 0.0, 10.11], [-5.92, 1.26, 10.96], [-2.33, 3.85, 10.96], [-5.18, 3.85, 11.68], [-3.07, 1.26, 11.68], [-6.98, 2.56, 12.54], [-2.85, 0.0, 12.54], [-6.62, 4.75, 13.39], [-1.63, 0.36, 13.39], [-2.89, 2.92, 14.11], [-5.35, 2.19, 14.11], [-5.71, 0.0, 14.96], [-4.12, 2.56, 14.96], [-4.34, 3.82, 15.81], [-3.9, 1.3, 15.81], [-1.05, 1.3, 16.54], [-7.2, 3.82, 16.54], [-2.85, 0.0, 17.39], [-6.98, 2.56, 17.39], [-2.49, 2.19, 18.24], [-5.75, 2.92, 18.24], [-4.48, 0.36, 18.96], [-3.76, 4.75, 18.96], [-4.12, 2.56, 19.81], [-5.71, 0.0, 19.81], [-5.94, 1.27, 20.66], [-2.31, 3.85, 20.66], [-5.17, 3.86, 21.43], [-3.05, 1.22, 21.4], [-7.0, 2.58, 22.25], [-2.19, 10.21, 22.3], [-6.62, 4.75, 23.15], [-1.65, 0.38, 23.19], [-2.91, 2.97, 23.67], [-5.37, 2.16, 23.77], [-5.05, 10.23, 24.71], [-4.09, 2.53, 24.54], [-4.25, 3.71, 25.52], [-3.81, 1.28, 25.39], [-3.74, 6.37, 6.76], [-9.56, 8.97, 6.75], [-5.39, 5.11, 7.76], [-9.51, 7.67, 7.56], [-5.08, 7.4, 8.45], [-8.24, 7.95, 8.46], [-7.0, 5.46, 9.27], [-6.32, 9.89, 9.27], [-6.66, 7.68, 10.09], [-8.25, 5.12, 10.11], [-8.45, 6.38, 10.96], [-4.86, 8.97, 10.96], [-7.71, 8.97, 11.68], [-5.6, 6.38, 11.68], [-9.51, 7.67, 12.54], [-5.39, 5.12, 12.54], [-9.15, 9.87, 13.39], [-4.16, 5.48, 13.39], [-5.43, 8.04, 14.11], [-7.88, 7.31, 14.11], [-8.24, 5.12, 14.96], [-6.66, 7.67, 14.96], [-6.88, 8.94, 15.81], [-6.44, 6.41, 15.81], [-3.58, 6.41, 16.54], [-9.73, 8.94, 16.54], [-5.39, 5.12, 17.39], [-9.51, 7.67, 17.39], [-5.03, 7.31, 18.24], [-8.28, 8.04, 18.24], [-7.02, 5.48, 18.96], [-6.3, 9.87, 18.96], [-6.66, 7.67, 19.81], [-8.24, 5.12, 19.81], [-8.47, 6.39, 20.66], [-4.84, 8.97, 20.66], [-7.72, 9.02, 21.4], [-5.61, 6.38, 21.43], [-9.53, 7.71, 22.22], [-5.39, 5.12, 22.3], [-9.13, 9.85, 23.19], [-4.16, 5.49, 23.15], [-5.4, 8.06, 23.77], [-7.87, 7.28, 23.66], [-8.33, 5.21, 24.73], [-6.68, 7.71, 24.55], [-6.94, 8.96, 25.4], [-6.54, 6.52, 25.52], [-6.92, 1.25, 6.76], [-1.32, 3.86, 6.75], [-7.93, 10.23, 7.76], [-1.27, 2.56, 7.56], [-8.25, 2.28, 8.45], [0.0, 2.84, 8.46], [-10.18, 0.35, 9.27], [-9.49, 4.77, 9.27], [-9.83, 2.56, 10.09], [-0.0, 0.0, 10.11], [-0.21, 1.26, 10.96], [-8.04, 3.85, 10.96], [-10.89, 3.85, 11.68], [-8.78, 1.26, 11.68], [-1.27, 2.56, 12.54], [-8.56, 0.0, 12.54], [-0.91, 4.75, 13.39], [-7.34, 0.36, 13.39], [-8.6, 2.92, 14.11], [-11.06, 2.19, 14.11], [0.0, 0.0, 14.96], [-9.83, 2.56, 14.96], [-10.05, 3.82, 15.81], [-9.61, 1.3, 15.81], [-6.76, 1.3, 16.54], [-1.49, 3.82, 16.54], [-8.56, 0.0, 17.39], [-1.27, 2.56, 17.39], [-8.2, 2.19, 18.24], [-0.04, 2.92, 18.24], [-10.19, 0.36, 18.96], [-9.47, 4.75, 18.96], [-9.83, 2.56, 19.81], [0.0, 0.0, 19.81], [-0.22, 1.26, 20.66], [-8.03, 3.85, 20.67], [-10.84, 3.85, 21.4], [-8.83, 1.3, 21.47], [-1.24, 2.52, 22.22], [-8.58, 0.02, 22.3], [-0.9, 4.7, 23.07], [-7.33, 0.4, 23.12], [-8.59, 3.01, 23.93], [-11.0, 2.02, 23.78], [0.64, 10.22, 24.86], [-9.9, 2.66, 24.66], [-10.4, 3.94, 25.32], [-9.66, 1.64, 25.81], [-9.45, 6.37, 6.76], [-3.85, 8.97, 6.75], [0.32, 5.11, 7.76], [-3.8, 7.67, 7.56], [-10.79, 7.4, 8.45], [-2.53, 7.95, 8.46], [-1.29, 5.46, 9.27], [-0.61, 9.89, 9.27], [-0.95, 7.68, 10.09], [-2.54, 5.12, 10.11], [-2.74, 6.38, 10.96], [-10.57, 8.97, 10.96], [-2.0, 8.97, 11.68], [0.11, 6.38, 11.68], [-3.8, 7.67, 12.54], [0.32, 5.12, 12.54], [-3.44, 9.87, 13.39], [-9.87, 5.48, 13.39], [0.28, 8.04, 14.11], [-2.17, 7.31, 14.11], [-2.53, 5.12, 14.96], [-0.95, 7.67, 14.96], [-1.17, 8.94, 15.81], [-0.73, 6.41, 15.81], [-9.29, 6.41, 16.54], [-4.02, 8.94, 16.54], [0.32, 5.12, 17.39], [-3.8, 7.67, 17.39], [-10.74, 7.31, 18.24], [-2.57, 8.04, 18.24], [-1.31, 5.48, 18.96], [-0.59, 9.87, 18.96], [-0.95, 7.67, 19.81], [-2.53, 5.12, 19.81], [-2.75, 6.38, 20.67], [-10.56, 8.97, 20.66], [-1.94, 8.94, 21.46], [0.07, 6.38, 21.39], [-3.78, 7.65, 22.25], [0.32, 5.12, 22.24], [-3.44, 9.83, 23.12], [-9.87, 5.53, 23.07], [0.21, 8.2, 23.75], [-2.19, 7.23, 23.93], [-2.44, 5.03, 24.72], [-0.87, 7.58, 24.65], [-1.08, 8.59, 25.8], [-0.38, 6.28, 25.29], [-10.85, 7.71, 38.02], [-1.17, 10.27, 38.0], [-10.68, 10.26, 35.42], [-1.33, 7.71, 35.47], [-10.85, 7.72, 32.84], [-1.81, 0.04, 32.84], [-10.65, 10.35, 30.34], [-1.15, 7.84, 30.17], [-10.99, 7.18, 27.38], [-1.51, 0.43, 27.84], [-11.17, 2.59, 38.02], [-1.49, 5.15, 38.0], [-11.0, 5.14, 35.42], [-1.65, 2.59, 35.47], [-11.17, 2.6, 32.84], [-1.49, 5.16, 32.84], [-11.06, 5.13, 30.31], [-1.66, 2.69, 30.09], [-11.17, 2.99, 27.43], [-1.89, 5.05, 27.81], [-3.24, 7.71, 38.02], [-4.97, 10.27, 38.0], [-3.07, 10.26, 35.42], [-5.14, 7.71, 35.47], [-3.23, 7.72, 32.84], [-5.62, 0.04, 32.84], [-3.64, 0.11, 30.32], [-5.07, 7.82, 30.19], [-3.01, 8.02, 27.69], [-5.67, 0.01, 27.88], [-3.56, 2.59, 38.02], [-5.3, 5.15, 38.0], [-3.39, 5.14, 35.42], [-5.46, 2.59, 35.47], [-3.55, 2.6, 32.84], [-5.3, 5.16, 32.84], [-3.43, 5.16, 30.39], [-5.63, 2.49, 30.05], [-3.71, 2.47, 27.48], [-5.15, 5.32, 28.0], [-7.04, 7.71, 38.02], [-8.78, 10.27, 38.0], [-6.88, 10.26, 35.42], [-8.94, 7.71, 35.47], [-7.04, 7.72, 32.84], [-9.42, 0.04, 32.84], [-7.04, 10.18, 30.31], [-9.07, 7.57, 30.08], [-7.05, 7.79, 27.48], [-9.31, 9.72, 27.75], [-7.36, 2.59, 38.02], [-9.1, 5.15, 38.0], [-7.2, 5.14, 35.42], [-9.27, 2.59, 35.47], [-7.36, 2.6, 32.84], [-9.1, 5.16, 32.84], [-7.13, 5.18, 30.31], [-9.22, 2.69, 30.25], [-7.84, 2.07, 27.57], [-8.82, 5.1, 27.83]], "largest_force_eV_per_A": 0.05}, "run_times": ["structure search with the learned potential PET-MAD and D3 (252 atoms): 828 s on 16 vCPUs (AMD EPYC).", "r²SCAN+rVV10 potentials and edges of a bulk crystal in our DFT code (12 atoms): 15 s on 16 vCPUs (Intel Xeon).", "HSE06 band edges of a bulk crystal in our DFT code (12 atoms): 9 s on 16 vCPUs (AMD EPYC).", "r²SCAN+rVV10 relaxation of a slab in our DFT code, 3 runs (60 to 252 atoms): 92 to 1,762 s each on 16 vCPUs (AMD EPYC).", "r²SCAN+rVV10 single point of a slab in our DFT code (252 atoms): 555 s on 60 vCPUs (AMD EPYC).", "r²SCAN+rVV10 single point of a slab in our DFT code, 2 runs (60 to 192 atoms): 174 to 273 s each on 16 vCPUs (AMD EPYC, Intel Xeon)."]}